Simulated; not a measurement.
{"formula": "ZrZnAl", "space_group": "Imma", "property": "altermagnetism and spin splitting", "method": {"name": "r²SCAN", "program": "dft", "known_error": "Its classing of a given order agreed with a second analysis for all 137 antiferromagnets in our tests, so it is as sure as the calculated order and structure."}, "caution": "The crystal's structure or ground state is in some doubt; see the notes after the results.", "structure": {"cell": {"a": 5.199, "b": 5.308, "c": 7.405}, "sites": [["Zr", "4e", 0, 0.25, 0.6277], ["Zn", "4c", 0.25, 0.25, 0.25], ["Al", "4a", 0, 0, 0]], "relaxed_in": "r²SCAN", "starting_structure": "a guess, made by putting other elements into another crystal's structure, and relaxing or resizing it with learned potentials"}, "values": {"is_altermagnet": false, "largest_spin_moment_within_a_sphere_μB": 0.37}, "ground_state": {"method": "r²SCAN", "program": "dft", "energy_above_hull_meV_per_atom": 0, "magnetic_order": "antiferromagnetic", "kind_of_order_is_decided_in_this_method": false}, "notes_on_the_results": {"notes": ["In the calculated order, spins are parallel out to 3.17 Å, and opposed in half of the Zr–Zr pairs at 3.26 Å. The real crystal's pattern can be another.", "It isn't an altermagnet, since a translation takes one spin's atoms to the other's, which makes the two spins' bands the same at every k-point. None of the orders that were searched is one.", "The remaining notes are on the crystal's structure and ground state.", "The magnetic order is undecided, since the lowest states are too close to rank with confidence. DFT often gives a metal weak moments that the real one lacks, so this one's may not be real.", "In its magnetic order, a distortion strains the crystal by up to 0.3% and shifts atoms by up to 0.01 Å, which is averaged out in the structure that is given."]}}